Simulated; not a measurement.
{"formula": "K2CeSi3O9", "space_group": "P6_3/m", "property": "orbital make-up of the electronic states", "method": {"name": "r²SCAN, with Löwdin's projections of the states", "program": "our DFT code", "known_error": "In our tests on 61 crystals, our DFT code and VASP agreed within 0.05 eV on a centre and 1 point on a share nine times in ten, but another choice of orbitals often changes a share by 10 to 60% of itself, and typically moves a centre by 0.1 eV, or by 0.3 for an early metal's d and 0.7 for a metal's p."}, "notes": ["Our DFT code projects the states on free atoms' orbitals, made orthogonal by Löwdin's method, and our own script averages over energy, so counts and shares are approximate.", "A shell's centre is the mean energy of the middle 80% of its filled states, over all its element's atoms, and its marks are the means around their 10% and 90% points. Its count includes its share of the bonds, so a formally empty shell has one too.", "What a shell has below the lowest energy that is counted, as in the 2s bands of N, O and F, is left out, so its count can be short.", "Energies are from the valence-band top, and states are counted down to −12 eV, or −17 for K 3p. A shell may have gaps between its marks, so its centre is a mean and needn't be a level. Weight in a distant band can pull a mark far out, and the centre too.", "The shares of the highest filled and the lowest empty state are means over any states that are degenerate with them. Those within 0.3 eV can differ, since a flatter band nearby can outweigh that state.", "The rest of the states lies in shells that aren't named, such as most elements' outer s, or in no orbital, as between the atoms. Most metals' empty p shells aren't projected on, so their neighbours' counts and shares take in part of that weight.", "The d shell of Ce is wide enough to take in part of the neighbours' states, so its weight in the filled states can be too high.", "These states are calculated without spin–orbit coupling, which would split Ce 4f.", "The remaining notes are on the crystal's structure and ground state.", "The gap in r²SCAN is typically 20 to 30% too narrow, by our tests."], "values": {"filled_shells": {"K 3p": {"electrons_per_atom": 6.0, "centre_eV": -11.46, "lower_mark_eV": -11.6, "upper_mark_eV": -11.4}, "Ce 5d": {"electrons_per_atom": 1.4, "centre_eV": -2.7, "lower_mark_eV": -4.6, "upper_mark_eV": -1.0}, "Ce 4f": {"electrons_per_atom": 0.8, "centre_eV": -1.22, "lower_mark_eV": -3.0, "upper_mark_eV": -0.3}, "Si 3p": {"electrons_per_atom": 0.9, "centre_eV": -3.88, "lower_mark_eV": -6.4, "upper_mark_eV": -1.5}, "O 2p": {"electrons_per_atom": 5.1, "centre_eV": -2.1, "lower_mark_eV": -5.3, "upper_mark_eV": -0.4}}, "shares_within_0.3_eV_of_the_valence_band_top_percent": {"O 2p": 94, "Ce 4f": 2, "Ce 5d": 1, "the rest": 2}, "shares_within_0.3_eV_of_the_conduction_band_bottom_percent": {"Ce 4f": 97, "O 2p": 2}, "shares_of_the_highest_filled_state_percent": {"O 2p": 95, "Ce 4f": 2, "the rest": 3}, "shares_of_the_lowest_empty_state_percent": {"Ce 4f": 100}}, "structure": {"cell": {"a": 7.074, "c": 10.53}, "sites": [["K", "4f", "1/3", "2/3", 0.0517], ["Ce", "2b", 0, 0, 0], ["Si", "6h", 0.3955, 0.1202, 0.25], ["O", "6h", 0.481, 0.3833, 0.25], ["O", "12i", 0.0106, 0.7435, 0.6204]], "relaxed_in": "r²SCAN", "starting_structure": "a guess, made by putting other elements into another crystal's structure, and relaxing or resizing it with learned potentials"}, "ground_state": {"method": "r²SCAN", "program": "our DFT code", "energy_above_hull_meV_per_atom": 0, "magnetic_order": "none"}, "notes_on_the_results": {"notes": ["The highest energy at which K 3p holds most of the states is −11.34 eV, and the next band begins 3.95 eV above that."]}, "run_times": {"this_property": ["Our DFT code, r²SCAN single point with density of states (30 atoms, 48 k-points, 486-point k-mesh for the density of states): 40 s on 16 vCPUs (Intel Xeon)."]}}